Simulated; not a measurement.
{"formula": "La2ScRhO6", "space_group": "P2_1/c", "property": "lattice thermal conductivity", "of": {"temperature_K": 300}, "method": {"name": "the phonons' Boltzmann equation with three-phonon, four-phonon and isotope scattering, and wave-like tunnelling between branches, on forces from r²SCAN", "program": "The DFT code, phono3py 4.13 and FourPhonon 1.3, with our own scripts for the force constants", "known_error": "In our test of r²SCAN near 300 K on 44 crystals that are bonded in three dimensions, it lay typically 13% above single crystals' measured values and 50% above polycrystals', and one in ten was off by a factor of 2."}, "notes": ["The crystal is taken as perfectly ordered, and any mixing of its elements on one kind of site, as in a solid solution, would usually lower the conductivity, and greatly if their masses differ widely.", "The conductivity is a mean over directions, for the perfect lattice as it is at 0 K, whether or not that survives to this temperature.", "The force constants were fitted to the forces in 70 randomly displaced supercells, with Born charges found by perturbation theory with r²SCAN.", "The strongest bonds set the cubic forces' share, which says little of a loosely held atom.", "The carriers' medians are weighted by the heat that each mode carries, and that of the free path needn't be the product of the other two. These medians follow whichever modes still carry the heat, so more scattering can raise them.", "Branches are counted from the lowest at each wavevector.", "The phonons' mesh has 315 wavevectors, and a listed mode's share of the heat is that of all its equivalent wavevectors together. The modes nearest Γ also stand for the longer waves that the mesh misses, so their shares, and those of the lowest frequencies, depend on the mesh.", "Tunnelling between branches is in the conductivity, and is left out of the shares of the heat and of the medians.", "Wavevectors q are in the reciprocal axes of the conventional cell.", "The remaining notes are on the crystal's structure and ground state.", "In our tests on compounds of Rh, Ir, Pd, Pt or Au with oxygen or a halogen, the gap in r²SCAN was typically 30 to 50% narrower than HSE06's, which may itself be too wide."], "structure": {"cell": {"a": 5.618, "b": 5.716, "c": 9.741, "beta": 124.95}, "sites": [["La", "4e", 0.2611, 0.0455, 0.7507], ["Sc", "2a", 0, 0, 0], ["Rh", "2d", 0.5, 0, 0.5], ["O", "4e", 0.1636, 0.0239, 0.2518], ["O", "4e", 0.255, 0.7062, 0.0472], ["O", "4e", 0.3422, 0.2083, 0.0461]], "relaxed_in": "r²SCAN", "starting_structure": "a guess, made by putting other elements into another crystal's structure, and relaxing or resizing it with learned potentials"}, "values": {"conductivity_W_per_m_K": 4.9, "conductivity_by_axis_W_per_m_K": {"a": 5.0, "b": 4.5, "c": 5.0}, "principal_conductivities_W_per_m_K": [4.5, 4.9, 5.3], "isotopically_pure_conductivity_W_per_m_K": 4.9, "conductivity_in_100_nm_grains_W_per_m_K": 3.0, "conductivity_by_axis_within_one_100_nm_grain_W_per_m_K": {"a": 3.0, "b": 2.9, "c": 3.0}, "frequency_below_which_heat_is_carried_in_100_nm_grains_cm-1": {"50%": 66, "90%": 200}, "percent_of_heat_by_the_lowest_three_branches_in_100_nm_grains": 69, "lattice_thermal_diffusivity_mm2_per_s": 1.9, "isochoric_heat_capacity_MJ_per_m3_K": 2.6, "heat_carriers": {"median_free_path_nm": 71, "median_speed_km_per_s": 3.1, "median_lifetime_ps": 18, "percent_of_heat_capacity_that_carries_half_the_heat": 0.37}, "frequency_below_which_heat_is_carried_cm-1": {"50%": 49, "90%": 145}, "percent_of_heat_by_frequency_cm-1": {"0 to 25": 3, "25 to 50": 48, "50 to 75": 28, "75 to 100": 7, "100 to 125": 3, "125 to 150": 2, "150 to 175": 3, "175 to 200": 1, "200 to 225": 1, "225 to 250": 0, "over 250": 5}, "percent_of_heat_by_branch": {"1": 27, "2": 26, "3": 28, "4": 1, "5": 2, "6": 1, "7 to 60": 14}, "modes_that_carry_the_most_heat": [{"branch": 3, "at": "q = (1/9, 0, 0)", "equivalent_wavevectors": 2, "frequency_cm-1": 49, "speed_km_per_s": 5.9, "lifetime_ps": 40, "percent_of_heat": 5.5}, {"branch": 3, "at": "q = (1/9, 0, −1/5)", "equivalent_wavevectors": 2, "frequency_cm-1": 47, "speed_km_per_s": 6.0, "lifetime_ps": 38, "percent_of_heat": 5.0}, {"branch": 3, "at": "q = (0, 0, 1/5)", "equivalent_wavevectors": 2, "frequency_cm-1": 56, "speed_km_per_s": 6.3, "lifetime_ps": 22, "percent_of_heat": 3.4}, {"branch": 3, "at": "q = (0, 1/7, 1/5)", "equivalent_wavevectors": 4, "frequency_cm-1": 71, "speed_km_per_s": 5.1, "lifetime_ps": 17, "percent_of_heat": 3.1}, {"branch": 3, "at": "q = (0, 1/7, 0)", "equivalent_wavevectors": 2, "frequency_cm-1": 47, "speed_km_per_s": 5.0, "lifetime_ps": 25, "percent_of_heat": 2.9}, {"branch": 3, "at": "q = (1/9, 1/7, −1/5)", "equivalent_wavevectors": 4, "frequency_cm-1": 71, "speed_km_per_s": 5.3, "lifetime_ps": 14, "percent_of_heat": 2.7}, {"branch": 2, "at": "q = (0, 1/7, 0)", "equivalent_wavevectors": 2, "frequency_cm-1": 33, "speed_km_per_s": 3.7, "lifetime_ps": 40, "percent_of_heat": 2.5}, {"branch": 1, "at": "q = (1/9, 0, −1/5)", "equivalent_wavevectors": 2, "frequency_cm-1": 24, "speed_km_per_s": 3.6, "lifetime_ps": 53, "percent_of_heat": 2.5}], "heat_capacity_weighted_anharmonic_linewidth_percent_of_frequency": 2.2, "cubic_forces_at_classical_thermal_displacements_percent_of_harmonic": 15, "four_phonon_percent_of_heat_carrying_phonons_scattering": 5, "tunnelling_percent_of_conductivity": 8}, "ground_state": {"method": "r²SCAN", "program": "dft", "energy_above_hull_meV_per_atom": 0, "magnetic_order": "none"}, "notes_on_the_results": {"notes": ["The direction of the lowest principal value lies along b.", "The conductivity would be 5% higher without four-phonon scattering, and unchanged in the relaxation-time approximation.", "Our own correction for the longest sound waves, which phono3py's mesh samples poorly, gives 19% of the conductivity.", "The grains' walls are taken to scatter every phonon. The conductivity in grains includes 0.39 W/(m K) of tunnelling, which was calculated again with the walls' scattering added to the modes' widths. The values by axis within one grain include tunnelling.", "Tunnelling isn't calculated again for the mean values without four-phonon scattering and with one isotope of each element, but is held at 0.39 W/(m K).", "By the fitted force constants, the lowest optical mode at Γ is 81 cm⁻¹, with 89% of its kinetic energy on La; and the lowest mode of the waves that double the cell, at q = (0, 0, 1/2), is 59 cm⁻¹, moving the atoms mostly along a, with 66% of its kinetic energy on La, 14% on O and 13% on Rh. A mode can be low because its atoms are heavy, so these shares needn't show which atom is held most loosely.", "A separate calculation of its harmonic spectrum, by frozen waves, found no imaginary mode at its own wavevectors."]}, "run_times": {"this_property": ["Drawing of randomly displaced supercells: 2 s on 4 vCPUs (AMD EPYC).", "r²SCAN single point, 74 runs: from 9 s (60 atoms, 6 k-points) to 75 s (100 atoms, 2×2×2 k-mesh) on 16 vCPUs (AMD EPYC), summing to 22 min.", "r²SCAN DFPT permittivity and Born charges with their ground state (20 atoms, 60 k-points, further k-points of its own for the field's response): 43 s on 16 vCPUs (AMD EPYC).", "phono3py and FourPhonon, phonon Boltzmann transport with three-phonon scattering and randomly sampled four-phonon processes, after a fit of force constants to given forces (20 atoms, 315 three-phonon q-points): 4.2 min on 16 vCPUs (AMD EPYC).", "Together these used 7.1 vCPU-hours."]}}